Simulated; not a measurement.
{"formula": "Ca3Sn", "space_group": "P6_3/m", "property": "orbital make-up of the electronic states", "method": {"name": "r²SCAN, with Löwdin's projections of the states", "program": "our DFT code", "known_error": "In our tests on 61 crystals, our DFT code and VASP agreed within 0.05 eV on a centre and 1 point on a share nine times in ten, but another choice of orbitals often changes a share by 10 to 60% of itself, and typically moves a centre by 0.1 eV, or by 0.3 for an early metal's d and 0.7 for a metal's p."}, "notes": ["Our DFT code projects the states on free atoms' orbitals, made orthogonal by Löwdin's method, and our own script averages over energy, so counts and shares are approximate.", "A shell's centre is the mean energy of the middle 80% of its filled states, over all its element's atoms, and its marks are the means around their 10% and 90% points. Its count includes its share of the bonds, so a formally empty shell has one too.", "Energies are from the Fermi level, and states are counted down to −17 eV. A shell may have gaps between its marks, so its centre is a mean and needn't be a level. Weight in a distant band can pull a mark far out, and the centre too.", "Densities of states are of both spins, and are converged to about 5%, except beside narrow peaks and in dips. Those at the Fermi level are averaged over about 0.1 eV, so beside a steep edge they take in its tail.", "The rest of the states lies in shells that aren't named, such as most elements' outer s, or in no orbital, as between the atoms. Most metals' empty p shells aren't projected on, so their neighbours' counts and shares take in part of that weight.", "The empty d shell of Ca is projected on for the shares, and not for the counts.", "The d shell of Ca is wide enough to take in part of the neighbours' states, so its weight at the Fermi level can be too high.", "These states are calculated without spin–orbit coupling, which would split Sn 5p."], "values": {"filled_shells": {"Sn 5s": {"electrons_per_atom": 1.7, "centre_eV": -7.51, "lower_mark_eV": -7.9, "upper_mark_eV": -5.5}, "Sn 5p": {"electrons_per_atom": 4.5, "centre_eV": -2.1, "lower_mark_eV": -3.3, "upper_mark_eV": -1.2}}, "states_at_the_fermi_level_per_eV_per_atom": 0.3, "mean_states_per_eV_per_atom_in_ranges_from_the_fermi_level": {"−1.5 to 0 eV": 0.39, "−0.3 to 0 eV": 0.27, "0 to 0.3 eV": 0.35, "0 to 1.5 eV": 1.04}, "shares_at_the_fermi_level_percent": {"Ca 3d": 72, "Sn 5p": 4, "the rest": 23}, "states_at_the_fermi_level_per_eV_per_atom_of_its_element": {"Ca 3d": 0.29, "Sn 5s": 0.002, "Sn 5p": 0.051}}, "structure": {"cell": {"a": 7.258, "c": 5.551}, "sites": [["Ca", "6h", 0.3472, 0.1317, 0.25], ["Sn", "2c", "1/3", "2/3", 0.25]], "relaxed_in": "r²SCAN", "starting_structure": "a guess, made by putting other elements into another crystal's structure, and relaxing or resizing it with learned potentials"}, "ground_state": {"method": "r²SCAN", "program": "our DFT code", "energy_above_hull_meV_per_atom": 48, "magnetic_order": "none"}, "notes_on_the_results": {"notes": ["Within 1.5 eV of the Fermi level the density of states, per eV and atom and averaged over about 0.1 eV, is highest (1.73) at +0.80 eV. Within 1.5 eV of the Fermi level it is lowest (0.051) at −1.25 eV."]}, "run_times": {"this_property": ["Our DFT code, r²SCAN single point with density of states, 2 runs (8 atoms, 252 k-points, 1,452-point k-mesh for the density of states): 17 to 22 s each on 16 vCPUs (AMD EPYC).", "Of these, the runs added for the analysis of the shells (methods run: r²SCAN) used 4.5 vCPU-minutes.", "Of these, the runs added for the analysis of the Fermi level (methods run: r²SCAN) used 5.9 vCPU-minutes.", "A calculation may also rest on runs that weren't added for it."]}}